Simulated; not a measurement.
{"material": "Fm-3m BaSe(100) on P31c Si₃N₄(10-10)", "family": "junctions of semiconductors and insulators", "design": {"substrate": "Si3N4 P31c", "film": "BaSe", "fit": 1}, "method": "One abrupt interface between two stoichiometric slabs in vacuum, at 0 K, with the film strained to the substrate. Indices are on the axes of each space group's standard setting. Each crystal was relaxed beforehand in r²SCAN+rVV10 in VASP. The learned potential PET-MAD ranked its faces and endings, and with D3 chose the arrangement, and but for magnetic metals and some other magnets set the film's thinning and inner displacements and each slab's far face, which DFT holds as they are. r²SCAN+rVV10 in our DFT code (PAW, 480 eV, dipole correction) relaxed up to 6 Å on each side of the interface, and the same atoms of each slab alone, for up to three pairs of endings. The values are those of the pair with the highest work of separation less the cost of its two cuts, which is the potential's less what the bare slabs gain in DFT. Band edges are those of the unstrained bulk crystals in HSE06, plus any spin–orbit shift from r²SCAN in VASP, lined up by the atoms' potentials in each slab's middle, and followed to the interface along any field there.", "check_against_measurements": {"summary": "The valence offsets were compared with published measurements on 103 pairs, whatever face was measured, and the conduction offsets on 40, many of them derived from measured gaps. They were 0.91 and 0.93 eV off (root mean square). Half of the valence offsets were within 0.38 eV, but 19 missed by over 1 eV, and the worst by 3.9 eV. Sorted afterwards, those with a face that is said to be made neutral by a partly filled plane, or with a warning of a field, did no better than predicting no change, and those with a gap of over 6 eV were about 1.2 eV off. The work and the dipole are unchecked. About a fifth of the library was added after this comparison: most of its magnets, ordered alloys and semimetals, every crystal of over 24 atoms, and those with Pr, Nd or a noble gas.", "properties": {"valence offset": {"bar": "missed, with a mean error in a change of 0.92 eV, against a bar of 0.35 and 1.76 for predicting no change", "least_change_taken_as_resolved": "0.95 eV"}, "conduction offset": {"bar": "missed, with a mean error in a change of 0.70 eV, against a bar of 0.35 and 1.42 for predicting no change", "least_change_taken_as_resolved": "0.95 eV"}}}, "known_limit": "Our DFT code often warns that a k-mesh, which is shifted off Γ, lacks the crystal's symmetry. For 107 bulk crystals with that warning, the HSE06 gaps were within 0.1 eV of VASP's. Its effect on the slabs is untested.", "warnings": ["Only those faces of Si₃N₄ that have small cells were tried, so it may have one of lower energy.", "Nothing tests how far the two crystals would react in time, or whether this interface could be grown. Other faces, endings or oxygen contents can give very different values."], "caution": "Some of these results are doubtful; see the notes after them.", "substrate": {"formula": "Si3N4", "space_group": "P31c", "lattice_lengths_A": [7.744, 7.744, 5.614], "face": "(10-10)", "cells_in_the_ending": 1, "outer_planes_before_relaxing": "Si, SiN at 0.7 Å, N₄ at 1.2 Å, Si at 1.7 Å (the cut goes through a plane of Si₂, and leaves it partly filled, with Si)", "on_the_relaxed_bare_face": "each element's outermost atom lies at a depth of 0.0 Å for Si and 0.1 Å for N", "hse06_gap_eV": 6.14, "r2scan_rvv10_gap_without_spin_orbit_coupling_eV": 5.31, "spin_orbit_coupling_included": false, "bare_ionisation_energy_eV": 6.67, "bare_electron_affinity_eV": 0.52}, "film": {"formula": "BaSe", "space_group": "Fm-3m", "lattice_lengths_A": [6.609, 6.609, 6.609], "face": "(100)", "cells_in_the_ending": 1, "outer_planes_before_relaxing": "BaSe, BaSe at 3.3 Å", "on_the_relaxed_bare_face": "each element's outermost atom lies at a depth of 0.0 Å for Se and 0.0 Å for Ba", "note": "The lattice lengths are the unstrained crystal's, and the bare levels the strained film's.", "hse06_gap_eV": 2.67, "r2scan_rvv10_gap_without_spin_orbit_coupling_eV": 2.31, "spin_orbit_coupling_included": true, "bare_ionisation_energy_eV": 4.75, "bare_electron_affinity_eV": 2.08}, "fit": "6 cells of BaSe(100) on 3 of Si₃N₄(10-10), with [011] along [1-213], in 130.4 Å² and 324 atoms; the film is strained by +2.6% and −3.0% in the plane and +0.3% along its normal", "values": {"valence_offset_eV": 0.98, "conduction_offset_eV": -2.5, "work_of_separation_J_per_m2": 1.58, "shortest_distance_across_A": 2.23, "interface_dipole_eV": -0.94, "alignment": "straddling (type I), with the lower conduction edge in BaSe and the higher valence edge in BaSe"}, "standard_errors": {}, "definitions": {"valence_offset_eV": "The film's valence edge less the substrate's.", "conduction_offset_eV": "The film's conduction edge less the substrate's.", "work_of_separation_J_per_m2": "The energy to part the interface into two relaxed slabs, with the film still strained.", "shortest_distance_across_A": "The shortest distance between an atom of the substrate and one of the film.", "interface_dipole_eV": "How far joining raises the film's levels against the substrate's, from where a common vacuum level puts them."}, "search": ["the learned potential PET-MAD, with D3's dispersion, relaxed 32 placings of 2 pairs of endings, and has a work of separation of 1.61 J/m² for this one", "Si₃N₄ ends, before relaxing and in one cell of its face, in Si, SiN at 0.7 Å, N₄ at 1.2 Å, Si at 1.7 Å (the cut goes through a plane of Si₂, and leaves it partly filled, with Si)", "BaSe ends, before relaxing and in one cell of its face, in BaSe, BaSe at 3.3 Å"], "other_endings": ["in the same DFT with Si₃N₄ ending in N₂, Si₂N at 0.5 Å, Si at 1.1 Å, Si at 1.7 Å (the cut goes through a plane of N₄, and leaves it partly filled, with N₂), which ranks 1.20 J/m² behind: valence offset +2.22 eV, conduction offset −1.25 eV, dipole −1.47 eV and work of separation 0.60 J/m², with a bare ionisation energy of 8.44 eV for Si₃N₄ and Se–Si nearest across (its joined cell's furthest atom, of N, moved 1.23 Å; less sure, for a rearranged joined cell and a rearranged bare slab)"], "bonding": "shortest distance across 2.23 Å (Se–Si, the film's atom first); contacts within 1.17 times their covalent radii and 0.7 Å of both atoms' shortest: Se–Si 3.8 per nm² at 2.23–2.31 Å, Ba–N 13.8 per nm² at 2.71–3.33 Å, Ba–Si 4.6 per nm² at 3.27–3.77 Å", "structure": {"cell_A": [[5.614, 7.744, 0.0], [-11.227, 7.744, 0.0], [0.0, 0.0, 51.2]], "symbols": "Si Si N N N N N Si Si Si Si N N N N N N Si Si Si Si N N N N N Si Si Si Si N N N N N Si Si Si Si N N N N N N Si Si Si Si N N N N N Si Si Si Si N N N N N Si Si Si Si N N N N N N Si Si Si Si N N N N N Si Si Si Si N N N N N Si Si Si Si N N N N N N Si Si Si Si N N N N N Si Si Si Si N N N N N Si Si Si Si N N N N N N Si Si Si Si N N N N N Si Si Si Si N N N N N Si Si Si Si N N N N N N Si Si Si Si N N N N N Si Si Si Si N N N N N Si Si Si Si N N N N N N Si Si Si Si N N N N N Si Si Si Si N N N N N Si Si Si Si N N N N N N Si Si Si Si N N N N N Si Si Si Si N N N N N Si Si Si Si N N N N N N Si Si Si Si N N N N N Si Si Ba Se Ba Se Ba Se Ba Se Ba Se Ba Se Ba Se Ba Se Ba Se Ba Se Ba Se Ba Se Ba Se Ba Se Ba Se Ba Se Ba Se Ba Se Ba Se Ba Se Ba Se Ba Se Ba Se Ba Se Ba Se Ba Se Ba Se Ba Se Ba Se Ba Se Ba Se Ba Se Ba Se Ba Se Ba Se Ba Se", "substrate_atoms": 252, "positions_from_the_learned_potential_A": [[-0.04, 8.5, 6.77], [-2.97, 10.08, 7.39], [-4.02, 8.8, 6.91], [-1.34, 9.38, 7.24], [-3.43, 11.58, 7.04], [-5.53, 14.63, 7.26], [-8.28, 6.31, 7.61], [-9.55, 7.31, 7.87], [-6.77, 6.42, 8.38], [-1.21, 9.33, 9.06], [-2.96, 12.46, 8.36], [-6.88, 4.86, 9.05], [-2.72, 10.05, 9.21], [-9.64, 7.73, 9.54], [-6.77, 7.7, 9.55], [-5.45, 10.17, 9.54], [-4.15, 12.72, 9.67], [-5.64, 4.11, 9.98], [-4.01, 9.36, 10.07], [-4.0, 14.16, 10.62], [-6.79, 7.4, 11.22], [-5.39, 14.25, 11.64], [-8.21, 6.5, 11.62], [-0.32, 11.62, 11.71], [-4.08, 9.43, 11.79], [-1.28, 8.9, 12.1], [-0.0, 10.05, 12.37], [-5.61, 5.22, 12.75], [-2.81, 9.09, 12.92], [-8.42, 6.17, 13.3], [-4.08, 12.77, 13.57], [-6.89, 5.56, 13.87], [-8.74, 7.74, 13.95], [-5.4, 10.41, 14.05], [-2.59, 10.37, 14.07], [-3.97, 11.3, 14.49], [-1.17, 10.3, 15.06], [-6.78, 5.5, 15.61], [-2.81, 7.97, 15.64], [-1.28, 8.77, 15.88], [-8.2, 6.32, 16.16], [-3.97, 11.62, 16.19], [-1.16, 11.62, 16.19], [-5.4, 14.07, 16.21], [-4.08, 8.77, 16.49], [-0.0, 7.97, 16.74], [-3.97, 13.24, 16.76], [-3.97, 10.3, 17.31], [-1.17, 11.3, 17.89], [-5.4, 10.37, 18.3], [-2.59, 10.41, 18.32], [-0.32, 7.74, 18.42], [-4.08, 13.3, 18.5], [-6.89, 5.03, 18.8], [-5.61, 6.17, 19.07], [-0.0, 9.09, 19.46], [-2.81, 12.97, 19.62], [-2.81, 10.05, 20.01], [-4.08, 8.9, 20.28], [-1.27, 9.44, 20.56], [-3.14, 11.62, 20.68], [-5.39, 14.28, 20.76], [-8.2, 6.48, 20.78], [-9.58, 7.43, 21.19], [-6.77, 6.37, 21.76], [-1.13, 9.38, 22.29], [-2.83, 11.84, 22.39], [-6.9, 4.88, 22.66], [-2.57, 10.18, 22.85], [-3.95, 7.68, 22.81], [-1.14, 7.76, 22.85], [-5.43, 10.04, 23.12], [-4.01, 12.67, 23.38], [-5.65, 4.06, 23.61], [-3.9, 9.28, 23.38], [-3.91, 14.26, 24.06], [-6.7, 7.35, 24.51], [-5.46, 14.12, 24.8], [-8.3, 6.93, 25.19], [-0.32, 11.45, 25.25], [-4.09, 9.32, 25.15], [-1.32, 8.69, 25.64], [-0.1, 9.92, 25.87], [-2.98, 8.23, 25.88], [-5.66, 8.5, 6.77], [-8.59, 10.08, 7.39], [-9.63, 8.8, 6.91], [-6.95, 9.38, 7.24], [2.19, 3.83, 7.04], [0.08, 6.88, 7.26], [2.95, 6.31, 7.61], [1.68, 7.31, 7.87], [4.45, 6.42, 8.38], [-6.82, 9.33, 9.06], [2.66, 4.72, 8.36], [-6.88, 12.6, 9.05], [-8.33, 10.05, 9.21], [1.59, 7.73, 9.54], [4.46, 7.7, 9.55], [0.17, 2.43, 9.54], [1.47, 4.97, 9.67], [-5.64, 11.85, 9.98], [-9.63, 9.36, 10.07], [1.62, 6.41, 10.62], [4.44, 7.4, 11.22], [0.22, 6.51, 11.64], [3.02, 6.5, 11.62], [-5.93, 11.62, 11.71], [-9.7, 9.43, 11.79], [-6.89, 8.9, 12.1], [-5.61, 10.05, 12.37], [-5.61, 12.97, 12.75], [-8.42, 9.09, 12.92], [2.81, 6.17, 13.3], [1.53, 5.03, 13.57], [-6.89, 13.3, 13.87], [2.49, 7.74, 13.95], [0.22, 2.66, 14.05], [-8.2, 10.37, 14.07], [1.64, 3.56, 14.49], [-6.78, 10.3, 15.06], [-6.78, 13.24, 15.61], [-8.42, 7.97, 15.64], [-6.89, 8.77, 15.88], [3.02, 6.32, 16.16], [1.64, 3.87, 16.19], [-6.78, 11.62, 16.19], [0.22, 6.32, 16.21], [-9.7, 8.77, 16.49], [-5.61, 7.97, 16.74], [1.64, 5.5, 16.76], [1.64, 2.56, 17.31], [-6.78, 11.3, 17.89], [0.22, 2.63, 18.3], [-8.2, 10.41, 18.32], [-5.93, 7.74, 18.42], [1.53, 5.56, 18.5], [-6.89, 12.77, 18.8], [-5.61, 13.92, 19.07], [-5.61, 9.09, 19.46], [2.81, 5.22, 19.62], [-8.42, 10.05, 20.01], [-9.7, 8.9, 20.28], [-6.87, 9.45, 20.59], [2.54, 3.89, 20.7], [0.24, 6.52, 20.75], [3.04, 6.51, 20.76], [1.65, 7.43, 21.18], [4.44, 6.47, 21.76], [-6.78, 9.35, 22.31], [2.86, 4.12, 22.4], [-6.9, 12.78, 22.74], [-8.17, 10.21, 22.91], [-9.57, 7.79, 22.88], [-6.81, 7.7, 22.83], [0.24, 2.51, 22.82], [1.57, 4.86, 23.32], [-5.69, 12.54, 24.02], [-9.62, 9.42, 23.4], [1.58, 6.44, 24.04], [4.5, 7.42, 24.5], [0.25, 6.53, 25.05], [2.97, 6.79, 25.04], [-6.14, 11.55, 25.31], [-9.74, 9.46, 25.21], [-6.83, 8.88, 25.35], [-5.71, 10.03, 24.85], [-8.41, 8.56, 25.89], [-0.04, 0.75, 6.77], [-2.97, 2.34, 7.39], [1.6, 8.8, 6.91], [-1.34, 1.63, 7.24], [-3.43, 3.83, 7.04], [-5.53, 6.88, 7.26], [-2.66, 6.31, 7.61], [-3.93, 7.31, 7.87], [-1.16, 6.42, 8.38], [-1.21, 1.58, 9.06], [-2.96, 4.72, 8.36], [-1.27, 4.86, 9.05], [-2.72, 2.3, 9.21], [-4.03, 7.73, 9.54], [-1.15, 7.7, 9.55], [0.17, 10.17, 9.54], [-4.15, 4.97, 9.67], [-0.03, 4.11, 9.98], [1.6, 9.36, 10.07], [-4.0, 6.41, 10.62], [-1.17, 7.4, 11.22], [-5.39, 6.51, 11.64], [-2.6, 6.5, 11.62], [-0.32, 3.87, 11.71], [1.53, 9.43, 11.79], [-1.28, 1.16, 12.1], [-0.0, 2.3, 12.37], [-0.0, 5.22, 12.75], [2.81, 9.09, 12.92], [-2.81, 6.17, 13.3], [-4.08, 5.03, 13.57], [-1.28, 5.56, 13.87], [-3.12, 7.74, 13.95], [0.22, 10.41, 14.05], [-2.59, 2.63, 14.07], [-3.97, 3.56, 14.49], [-1.17, 2.56, 15.06], [-1.17, 5.5, 15.61], [2.81, 7.97, 15.64], [-1.28, 1.03, 15.88], [-2.59, 6.32, 16.16], [-3.97, 3.87, 16.19], [-1.16, 3.87, 16.19], [-5.4, 6.32, 16.21], [1.53, 8.77, 16.49], [-0.0, 0.22, 16.74], [-3.97, 5.5, 16.76], [1.64, 10.3, 17.31], [-1.17, 3.56, 17.89], [0.22, 10.37, 18.3], [-2.59, 2.66, 18.32], [5.3, 7.74, 18.42], [-4.08, 5.56, 18.5], [-1.28, 5.03, 18.8], [-0.0, 6.17, 19.07], [-0.0, 1.35, 19.46], [-2.81, 5.22, 19.62], [-2.81, 2.3, 20.01], [1.53, 8.9, 20.28], [-1.28, 1.71, 20.56], [-3.14, 3.87, 20.67], [-5.38, 6.49, 20.75], [-2.57, 6.51, 20.74], [-3.97, 7.4, 21.14], [-1.16, 6.44, 21.74], [-1.16, 1.68, 22.28], [-2.82, 4.09, 22.35], [-1.29, 4.93, 22.58], [-2.59, 2.46, 22.9], [1.64, 7.73, 22.86], [4.46, 7.82, 22.84], [0.23, 10.2, 22.91], [-4.06, 4.83, 23.32], [-0.04, 4.12, 23.5], [1.62, 9.34, 23.44], [-4.07, 6.42, 24.0], [-1.09, 7.33, 24.52], [-5.42, 6.45, 24.98], [-2.68, 6.74, 25.0], [-0.61, 3.78, 25.04], [1.53, 9.32, 25.25], [-1.22, 1.02, 25.64], [-0.1, 2.39, 25.75], [2.72, 8.27, 25.96], [-3.88, 6.18, 44.41], [-7.16, 5.54, 44.43], [-7.15, 5.54, 41.18], [-3.88, 6.18, 41.18], [-3.88, 6.18, 37.86], [-7.16, 5.54, 37.86], [-7.16, 5.54, 34.55], [-3.88, 6.18, 34.55], [-3.88, 6.16, 31.24], [-7.05, 5.58, 31.25], [-6.85, 5.34, 27.2], [-3.52, 7.34, 27.94], [-0.14, 3.6, 44.41], [-3.41, 2.96, 44.43], [-3.41, 2.96, 41.18], [-0.14, 3.6, 41.18], [-0.14, 3.6, 37.86], [-3.41, 2.96, 37.86], [-3.41, 2.96, 34.55], [-0.14, 3.6, 34.55], [-0.15, 3.56, 31.2], [-3.38, 2.98, 31.38], [-3.03, 4.18, 26.1], [-0.09, 3.14, 27.94], [-7.62, 8.76, 44.41], [-10.9, 8.12, 44.43], [-10.9, 8.12, 41.18], [-7.62, 8.77, 41.18], [-7.62, 8.76, 37.86], [-10.9, 8.12, 37.86], [-10.9, 8.12, 34.55], [-7.62, 8.76, 34.55], [-7.71, 8.74, 31.35], [-10.96, 8.09, 31.31], [-5.51, 15.35, 28.1], [-8.23, 8.79, 28.11], [-1.07, 10.05, 44.41], [-4.35, 9.41, 44.43], [-4.35, 9.41, 41.18], [-1.08, 10.06, 41.18], [-1.07, 10.05, 37.86], [-4.35, 9.41, 37.86], [-4.35, 9.41, 34.55], [-1.07, 10.05, 34.55], [-1.05, 10.11, 31.13], [-4.45, 9.4, 31.27], [-5.21, 9.89, 28.1], [0.18, 10.22, 28.1], [2.67, 7.47, 44.41], [-0.61, 6.83, 44.43], [-0.6, 6.83, 41.18], [2.67, 7.48, 41.18], [2.67, 7.47, 37.86], [-0.61, 6.83, 37.86], [-0.61, 6.83, 34.55], [2.67, 7.47, 34.55], [2.61, 7.51, 31.34], [-0.6, 6.8, 31.15], [-0.41, 6.75, 27.76], [2.57, 7.55, 28.09], [-4.82, 12.64, 44.41], [-8.09, 11.99, 44.43], [-8.09, 11.99, 41.18], [-4.82, 12.64, 41.18], [-4.82, 12.64, 37.86], [-8.09, 11.99, 37.86], [-8.09, 11.99, 34.55], [-4.82, 12.64, 34.55], [-4.76, 12.63, 31.32], [-8.05, 12.0, 30.96], [2.96, 4.45, 26.74], [-4.22, 12.64, 28.23]], "relaxed_positions_A": [[-0.04, 8.5, 6.77], [-2.97, 10.08, 7.39], [-4.02, 8.8, 6.91], [-1.34, 9.38, 7.24], [-3.43, 11.58, 7.04], [-5.53, 14.63, 7.26], [-8.28, 6.31, 7.61], [-9.55, 7.31, 7.87], [-6.77, 6.42, 8.38], [-1.21, 9.33, 9.06], [-2.96, 12.46, 8.36], [-6.88, 4.86, 9.05], [-2.72, 10.05, 9.21], [-9.64, 7.73, 9.54], [-6.77, 7.7, 9.55], [-5.45, 10.17, 9.54], [-4.15, 12.72, 9.67], [-5.64, 4.11, 9.98], [-4.01, 9.36, 10.07], [-4.0, 14.16, 10.62], [-6.79, 7.4, 11.22], [-5.39, 14.25, 11.64], [-8.21, 6.5, 11.62], [-0.32, 11.62, 11.71], [-4.08, 9.43, 11.79], [-1.28, 8.9, 12.1], [-0.0, 10.05, 12.37], [-5.61, 5.22, 12.75], [-2.81, 9.09, 12.92], [-8.42, 6.17, 13.3], [-4.08, 12.77, 13.57], [-6.89, 5.56, 13.87], [-8.74, 7.74, 13.95], [-5.4, 10.41, 14.05], [-2.59, 10.37, 14.07], [-3.97, 11.3, 14.49], [-1.17, 10.3, 15.06], [-6.78, 5.5, 15.61], [-2.81, 7.97, 15.64], [-1.28, 8.77, 15.88], [-8.2, 6.32, 16.16], [-3.97, 11.62, 16.19], [-1.16, 11.62, 16.19], [-5.4, 14.07, 16.21], [-4.08, 8.77, 16.49], [-0.0, 7.97, 16.74], [-3.97, 13.24, 16.76], [-3.97, 10.3, 17.31], [-1.17, 11.3, 17.89], [-5.4, 10.37, 18.3], [-2.59, 10.41, 18.32], [-0.32, 7.74, 18.42], [-4.08, 13.3, 18.5], [-6.89, 5.03, 18.8], [-5.61, 6.17, 19.07], [-0.0, 9.09, 19.46], [-2.81, 12.97, 19.62], [-2.81, 10.05, 20.01], [-4.08, 8.9, 20.28], [-1.27, 9.44, 20.57], [-3.13, 11.62, 20.69], [-5.39, 14.27, 20.76], [-8.2, 6.49, 20.78], [-9.58, 7.43, 21.19], [-6.77, 6.38, 21.77], [-1.14, 9.38, 22.3], [-2.84, 11.84, 22.4], [-6.9, 4.88, 22.67], [-2.58, 10.18, 22.85], [-3.95, 7.68, 22.82], [-1.14, 7.75, 22.87], [-5.44, 10.05, 23.14], [-4.02, 12.67, 23.38], [-5.65, 4.07, 23.63], [-3.91, 9.29, 23.4], [-3.91, 14.26, 24.08], [-6.7, 7.35, 24.53], [-5.46, 14.12, 24.82], [-8.29, 6.92, 25.21], [-0.3, 11.46, 25.27], [-4.09, 9.33, 25.16], [-1.32, 8.7, 25.67], [-0.1, 9.93, 25.9], [-3.0, 8.24, 25.93], [-5.66, 8.5, 6.77], [-8.59, 10.08, 7.39], [-9.63, 8.8, 6.91], [-6.95, 9.38, 7.24], [2.19, 3.83, 7.04], [0.08, 6.88, 7.26], [2.95, 6.31, 7.61], [1.68, 7.31, 7.87], [4.45, 6.42, 8.38], [-6.82, 9.33, 9.06], [2.66, 4.72, 8.36], [-6.88, 12.6, 9.05], [-8.33, 10.05, 9.21], [1.59, 7.73, 9.54], [4.46, 7.7, 9.55], [0.17, 2.43, 9.54], [1.47, 4.97, 9.67], [-5.64, 11.85, 9.98], [-9.63, 9.36, 10.07], [1.62, 6.41, 10.62], [4.44, 7.4, 11.22], [0.22, 6.51, 11.64], [3.02, 6.5, 11.62], [-5.93, 11.62, 11.71], [-9.7, 9.43, 11.79], [-6.89, 8.9, 12.1], [-5.61, 10.05, 12.37], [-5.61, 12.97, 12.75], [-8.42, 9.09, 12.92], [2.81, 6.17, 13.3], [1.53, 5.03, 13.57], [-6.89, 13.3, 13.87], [2.49, 7.74, 13.95], [0.22, 2.66, 14.05], [-8.2, 10.37, 14.07], [1.64, 3.56, 14.49], [-6.78, 10.3, 15.06], [-6.78, 13.24, 15.61], [-8.42, 7.97, 15.64], [-6.89, 8.77, 15.88], [3.02, 6.32, 16.16], [1.64, 3.87, 16.19], [-6.78, 11.62, 16.19], [0.22, 6.32, 16.21], [-9.7, 8.77, 16.49], [-5.61, 7.97, 16.74], [1.64, 5.5, 16.76], [1.64, 2.56, 17.31], [-6.78, 11.3, 17.89], [0.22, 2.63, 18.3], [-8.2, 10.41, 18.32], [-5.93, 7.74, 18.42], [1.53, 5.56, 18.5], [-6.89, 12.77, 18.8], [-5.61, 13.92, 19.07], [-5.61, 9.09, 19.46], [2.81, 5.22, 19.62], [-8.42, 10.05, 20.01], [-9.7, 8.9, 20.28], [-6.87, 9.45, 20.6], [2.54, 3.88, 20.7], [0.23, 6.52, 20.75], [3.03, 6.51, 20.76], [1.64, 7.43, 21.17], [4.44, 6.47, 21.77], [-6.79, 9.35, 22.33], [2.86, 4.12, 22.4], [-6.91, 12.77, 22.75], [-8.19, 10.21, 22.92], [-9.57, 7.78, 22.88], [-6.81, 7.7, 22.84], [0.24, 2.51, 22.83], [1.57, 4.87, 23.32], [-5.69, 12.53, 24.04], [-9.62, 9.41, 23.42], [1.56, 6.47, 24.02], [4.49, 7.41, 24.49], [0.26, 6.52, 25.06], [2.96, 6.79, 25.01], [-6.16, 11.56, 25.34], [-9.75, 9.42, 25.22], [-6.82, 8.88, 25.38], [-5.71, 10.04, 24.89], [-8.41, 8.54, 25.93], [-0.04, 0.75, 6.77], [-2.97, 2.34, 7.39], [1.6, 8.8, 6.91], [-1.34, 1.63, 7.24], [-3.43, 3.83, 7.04], [-5.53, 6.88, 7.26], [-2.66, 6.31, 7.61], [-3.93, 7.31, 7.87], [-1.16, 6.42, 8.38], [-1.21, 1.58, 9.06], [-2.96, 4.72, 8.36], [-1.27, 4.86, 9.05], [-2.72, 2.3, 9.21], [-4.03, 7.73, 9.54], [-1.15, 7.7, 9.55], [0.17, 10.17, 9.54], [-4.15, 4.97, 9.67], [-0.03, 4.11, 9.98], [1.6, 9.36, 10.07], [-4.0, 6.41, 10.62], [-1.17, 7.4, 11.22], [-5.39, 6.51, 11.64], [-2.6, 6.5, 11.62], [-0.32, 3.87, 11.71], [1.53, 9.43, 11.79], [-1.28, 1.16, 12.1], [-0.0, 2.3, 12.37], [-0.0, 5.22, 12.75], [2.81, 9.09, 12.92], [-2.81, 6.17, 13.3], [-4.08, 5.03, 13.57], [-1.28, 5.56, 13.87], [-3.12, 7.74, 13.95], [0.22, 10.41, 14.05], [-2.59, 2.63, 14.07], [-3.97, 3.56, 14.49], [-1.17, 2.56, 15.06], [-1.17, 5.5, 15.61], [2.81, 7.97, 15.64], [-1.28, 1.03, 15.88], [-2.59, 6.32, 16.16], [-3.97, 3.87, 16.19], [-1.16, 3.87, 16.19], [-5.4, 6.32, 16.21], [1.53, 8.77, 16.49], [-0.0, 0.22, 16.74], [-3.97, 5.5, 16.76], [1.64, 10.3, 17.31], [-1.17, 3.56, 17.89], [0.22, 10.37, 18.3], [-2.59, 2.66, 18.32], [5.3, 7.74, 18.42], [-4.08, 5.56, 18.5], [-1.28, 5.03, 18.8], [-0.0, 6.17, 19.07], [-0.0, 1.35, 19.46], [-2.81, 5.22, 19.62], [-2.81, 2.3, 20.01], [1.53, 8.9, 20.28], [-1.28, 1.71, 20.57], [-3.13, 3.87, 20.67], [-5.39, 6.49, 20.75], [-2.57, 6.5, 20.75], [-3.97, 7.41, 21.15], [-1.17, 6.44, 21.76], [-1.16, 1.68, 22.29], [-2.82, 4.09, 22.36], [-1.29, 4.93, 22.61], [-2.59, 2.46, 22.91], [1.63, 7.75, 22.85], [4.46, 7.81, 22.83], [0.22, 10.21, 22.92], [-4.05, 4.83, 23.32], [-0.03, 4.11, 23.51], [1.61, 9.36, 23.46], [-4.06, 6.43, 24.01], [-1.09, 7.33, 24.56], [-5.42, 6.44, 24.98], [-2.68, 6.75, 25.03], [-0.5, 3.78, 25.09], [1.52, 9.3, 25.26], [-1.25, 1.0, 25.63], [-0.12, 2.34, 25.8], [2.7, 8.24, 25.99], [-3.86, 6.2, 44.46], [-7.14, 5.55, 44.49], [-7.13, 5.55, 41.23], [-3.86, 6.2, 41.23], [-3.86, 6.2, 37.91], [-7.14, 5.55, 37.91], [-7.14, 5.55, 34.6], [-3.86, 6.2, 34.6], [-3.85, 6.2, 31.32], [-7.0, 5.6, 31.34], [-6.7, 5.4, 27.25], [-3.6, 7.42, 27.98], [-0.12, 3.62, 44.46], [-3.39, 2.97, 44.49], [-3.39, 2.97, 41.23], [-0.12, 3.62, 41.23], [-0.12, 3.62, 37.91], [-3.39, 2.97, 37.91], [-3.39, 2.97, 34.6], [-0.12, 3.62, 34.6], [-0.12, 3.55, 31.26], [-3.36, 3.01, 31.41], [-2.99, 4.17, 26.15], [-0.23, 3.04, 28.0], [-7.6, 8.78, 44.46], [-10.88, 8.13, 44.49], [-10.87, 8.14, 41.23], [-7.6, 8.78, 41.23], [-7.6, 8.78, 37.91], [-10.88, 8.13, 37.91], [-10.88, 8.13, 34.6], [-7.6, 8.78, 34.6], [-7.69, 8.75, 31.4], [-10.95, 8.07, 31.31], [-5.5, 15.17, 28.06], [-8.3, 8.84, 28.13], [-1.05, 10.07, 44.46], [-4.33, 9.43, 44.49], [-4.33, 9.43, 41.23], [-1.06, 10.07, 41.23], [-1.05, 10.07, 37.91], [-4.33, 9.42, 37.91], [-4.33, 9.42, 34.6], [-1.05, 10.07, 34.6], [-1.06, 10.15, 31.19], [-4.44, 9.42, 31.3], [-5.3, 10.04, 28.13], [0.22, 10.22, 28.13], [2.69, 7.49, 44.46], [-0.59, 6.84, 44.49], [-0.58, 6.85, 41.23], [2.69, 7.49, 41.23], [2.69, 7.49, 37.91], [-0.59, 6.84, 37.91], [-0.59, 6.84, 34.6], [2.69, 7.49, 34.6], [2.65, 7.53, 31.38], [-0.59, 6.82, 31.16], [-0.46, 6.84, 27.86], [2.57, 7.41, 28.08], [-4.8, 12.65, 44.46], [-8.07, 12.01, 44.49], [-8.07, 12.01, 41.23], [-4.8, 12.65, 41.23], [-4.8, 12.65, 37.91], [-8.07, 12.01, 37.91], [-8.07, 12.01, 34.6], [-4.8, 12.65, 34.6], [-4.73, 12.64, 31.41], [-8.03, 12.01, 31.15], [2.53, 4.36, 26.36], [-3.91, 12.63, 28.37]], "largest_force_eV_per_A": 0.069}, "notes_on_the_results": {"warnings": ["Alone, the slab of Si₃N₄ has states deep in its gap, as a face that isn't fully reconstructed does. Its bare levels, the dipole and the work may therefore be far from a real surface's, and so may the line-up where the crystals hardly bond.", "The joined cell has rearranged, moving an atom of Ba in BaSe by 2.2 Å, and another search could end elsewhere."]}, "run_times": ["structure search with the learned potential PET-MAD and D3 (324 atoms): 1,574 s on 16 vCPUs (Intel Xeon).", "r²SCAN+rVV10 potentials and edges of a bulk crystal in our DFT code, 2 runs (2 to 28 atoms): 7 to 8 s each on 16 vCPUs (AMD EPYC, Intel Xeon).", "HSE06 band edges of a bulk crystal in our DFT code, 2 runs (2 to 28 atoms): 6 to 12 s each on 16 vCPUs (AMD EPYC).", "r²SCAN+rVV10 relaxation of a slab in our DFT code, 6 runs (72 to 324 atoms): 48 to 3,812 s each on 16 vCPUs (AMD EPYC, Intel Xeon).", "r²SCAN+rVV10 single point of a slab in our DFT code, 5 runs (72 to 324 atoms): 33 to 334 s each on 16 vCPUs (AMD EPYC, Intel Xeon)."]}